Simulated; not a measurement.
{"subject": "Diffusion of P in place of Ni, with one Ni vacancy, along the (011) twin boundary of NiSi (MnP type)", "series": ["Vacancies, alone or with a guest, diffusing along the (011) twin boundary of NiSi (MnP type), in which the moving element changes", "Diffusion of P in place of Ni, with one Ni vacancy, along grain boundaries of NiSi (MnP type), in which the boundary changes"], "method": "Plane-wave PAW r²SCAN, at a cutoff of 480 eV, with no spin–orbit coupling, zero-point energy, tunnelling or entropy. The periodic cell has 160 sites and one defect, 8.3 Å from its images. Its size is fixed, as are the atoms at its second boundary, 14.4 Å away. The perfect crystal's cell has 96 sites, and meshes that are about as dense. A learned potential proposed the defect's forms and the hops between them, some of several atoms at once, within about 4.5 Å of the boundary. An optimiser of ours then relaxed on r²SCAN's forces the forms that might be lowest, and the forms and saddles of the lowest routes, aiming at 0.03 eV/Å, on 6 k-points and with a Gaussian smearing of 0.25 eV. Those runs had no spin. It passed by those of the host's hops that the potential, corrected by the case's DFT results, put about 0.3 eV or more under their route's top. Hops in which atoms pass from site to site in a ring round the cell, or that take an antisite about half its width from the rest of the defect, were left out. Each relaxed hop was traced from end to end, in steps that move no atom by more than about 1 Å, so a short one may have no points but its ends and its top. No frequencies were calculated. Each energy is a single point on 31 k-points, with a search for lower electronic states, extrapolated from a smearing of 0.15 eV. There the program solves a few k-points and interpolates to the rest, and the search's trials take a coarser mesh. The other methods are such single points on r²SCAN's deciding structures, on 31 k-points, scaled to their own volume of NiSi: PBEsol (360 eV, lengths × 0.9978) and RPBE (360 eV, lengths × 1.0162). Lengths, charges and moments are r²SCAN's. A route is a chain of hops that carries P on without end, at least partly along the named direction, and its migration barrier is its highest point over that defect's lowest form. A guest and its vacancy or extra atom travel together, within about half the cell's width, so routes on which they part are left out. Of the host's atoms only Ni was sent from site to site, so forms and routes with antisites weren't sought, though any that turned up count. They could raise or lower the barrier. Each migration barrier counts from the lowest state in its own cell, so where the boundary binds the mover it can have a higher one than the crystal and still carry more.", "known_errors": "In random cases without a gap, a second search, twice as hard and on another potential, changed the easiest direction's value by 0.03 eV on average (2% of the mean value), and by over 0.1 eV in 4 of 32, and the other direction's by 0.02 eV on average (1% of the mean value), and by over 0.1 eV in 3 of 32. In tests, mostly of metals' grain boundaries, a new search in a cell of about twice the area changed the easiest direction's value by 0.15 eV on average (8% of the mean value), and by over 0.1 eV in 7 of 12, and the other direction's by 0.13 eV on average (6% of the mean value), and by over 0.1 eV in 3 of 11. One ordered boundary or interface at 0 K isn't a real one, which is more disordered and has many routes. ", "lab_check": "Too few measurements could be compared to pass or fail our migration barriers in conducting compounds. The mean error of r²SCAN was 1.56 eV for 3 loosely measured activation energies of guests in films of TiN (205% of their size, with all of ours too high). Such measurements disagree widely, and a film may have open gaps between its grains.", "clean_boundary": {"method": "r²SCAN", "crystal": "MnP type", "disorientation_deg": 62.13, "energy_J_m2": 0.279, "excess_volume_A": 0.04, "work_of_separation_J_m2": 3.16, "roomiest_hole_radius_A": 1.95, "roomiest_hole_radius_in_the_bulk_A": 1.93, "repeat_in_coincidence_cells": 1, "found_by": "A search of 854 trials on interatomic potentials, ranked by the learned PET-MAD, varied the grains' slide, the boundary's number of atoms and its repeat, at the crystal's composition. r²SCAN relaxed the lowest candidates, and this is the lowest of those that ended soundly, or the simplest that ties with it."}, "doubts": ["Some of these results are doubtful; see the notes after them."], "in_the_perfect_crystal": [{"defect": "P in place of Ni, with one Ni vacancy", "searched": {"PET-MAD": {"starts": 44, "forms": 32, "paths": 140}, "r²SCAN": {"forms": 4, "paths": 2}}, "forms": [{"form": "A", "P": {"neighbours_A": {"Ni": [2.16, 2.35, 2.44, 2.64], "Si": [2.34, 2.35, 2.57]}, "next_atom_beyond_those_A": 3.04, "Voronoi_volume_A3": 13.2, "from_the_nearest_Ni_site_A": 2.01, "Bader_charge_e": -0.92}, "antisites": ["P on Si, 2.4 Å from the empty site", "Si on Ni, 3.8 Å from the empty site"], "element_of_the_empty_site": "Ni", "emptiest_Ni_site_before_it_was_emptied": {"neighbours_A": {"Si": [2.26, 2.31, 2.31, 2.36, 2.39, 2.39], "Ni": [2.64, 2.64, 2.69, 2.69]}, "next_atom_beyond_those_A": 3.34, "Voronoi_volume_A3": 11.5}, "nearest_atom_to_that_site_now_A": 0.21, "P_to_that_A": 2.55, "host_atoms_well_off_their_sites": 1, "over_the_lowest_form_eV": {"r²SCAN": 0.0}}, {"form": "B", "P": {"neighbours_A": {"Si": [2.26, 2.31, 2.44, 2.45, 2.53, 2.69], "Ni": [2.47, 2.56]}, "next_atom_beyond_those_A": 3.06, "Voronoi_volume_A3": 13.1, "from_the_nearest_Ni_site_A": 0.29, "Bader_charge_e": -1.33}, "emptiest_Ni_site_before_it_was_emptied": {"neighbours_A": {"Si": [2.26, 2.31, 2.31, 2.36, 2.39, 2.39], "Ni": [2.64, 2.64, 2.69, 2.69]}, "next_atom_beyond_those_A": 3.34, "Voronoi_volume_A3": 11.5}, "nearest_atom_to_that_site_now_A": 2.12, "P_to_that_A": 2.84, "over_the_lowest_form_eV": {"r²SCAN": 0.53}}, {"form": "C", "P": {"neighbours_A": {"Ni": [2.14, 2.28], "Si": [2.24, 2.24, 2.46, 2.55]}, "next_atom_beyond_those_A": 2.94, "Voronoi_volume_A3": 12.9, "from_the_nearest_Ni_site_A": 0.45, "Bader_charge_e": -1.33}, "emptiest_Ni_site_before_it_was_emptied": {"neighbours_A": {"Si": [2.26, 2.31, 2.31, 2.36, 2.39, 2.39], "Ni": [2.64, 2.64, 2.69, 2.69]}, "next_atom_beyond_those_A": 3.34, "Voronoi_volume_A3": 11.5}, "nearest_atom_to_that_site_now_A": 2.04, "P_to_that_A": 2.91, "host_atoms_well_off_their_sites": 1, "over_the_lowest_form_eV": {"r²SCAN": 1.56}}], "main_hops": [{"hop": 1, "between_forms": ["B", "B"], "atoms_that_move_A": [["P", 3.01]], "P_at_the_top": {"neighbours_A": {"Si": [2.16, 2.17]}, "next_atom_beyond_those_A": 2.46, "Voronoi_volume_A3": 14.0, "Bader_charge_e": -1.36}, "top": "A saddle that converged only to 0.20 eV/Å.", "top_over_its_two_ends_eV": {"r²SCAN": [0.86, 0.86]}, "top_over_the_lowest_form_eV": {"r²SCAN": 1.39}}, {"hop": 2, "between_forms": ["B", "C"], "atoms_that_move_A": [["Ni", 2.23]], "Ni_at_the_top": {"neighbours_A": {"P": [2.12], "Si": [2.15, 2.18, 2.24]}, "next_atom_beyond_those_A": 2.61, "Voronoi_volume_A3": 12.8, "Bader_charge_e": -0.58}, "top_over_its_two_ends_eV": {"r²SCAN": [1.85, 0.82]}, "top_over_the_lowest_form_eV": {"r²SCAN": 2.38}}], "lowest_route_in_any_direction": {"hops_in_a_repeat": 6, "repeat_A": 3.35, "highest_hop": 2, "migration_barrier_eV": {"r²SCAN": 2.38, "PBEsol": 2.33, "RPBE": 2.04}}}], "at_the_boundary": [{"defect": "P in place of Ni, with one Ni vacancy", "searched": {"PET-MAD": {"starts": 83, "forms": 143, "paths": 805}, "r²SCAN": {"forms": 27, "paths": 22, "further_tops_looked_at": 42}}, "forms": [{"form": "A", "P": {"height_A": 2.96, "neighbours_A": {"Si": [2.24, 2.24, 2.25, 2.59, 2.72, 2.77], "Ni": [2.28]}, "next_atom_beyond_those_A": 3.3, "Voronoi_volume_A3": 13.8, "from_the_nearest_Ni_site_A": 0.43, "Bader_charge_e": -1.55}, "emptiest_Ni_site_before_it_was_emptied": {"height_A": 3.07, "neighbours_A": {"Si": [2.26, 2.29, 2.33, 2.34, 2.38, 2.38], "Ni": [2.62, 2.66, 2.7, 2.73]}, "next_atom_beyond_those_A": 3.32, "Voronoi_volume_A3": 11.5}, "nearest_atom_to_that_site_now_A": 1.81, "P_to_that_A": 2.47, "over_the_lowest_form_eV": {"r²SCAN": 0.0}}, {"form": "B", "P": {"height_A": 1.93, "neighbours_A": {"Ni": [2.29, 2.3, 2.36, 2.39], "Si": [2.3]}, "next_atom_beyond_those_A": 2.67, "Voronoi_volume_A3": 14.2, "from_the_nearest_Ni_site_A": 1.95, "Bader_charge_e": -0.68}, "antisites": ["P on Si, 2.2 Å from the empty site", "Si on Ni, 4.1 Å from the empty site"], "element_of_the_empty_site": "Ni", "emptiest_Ni_site_before_it_was_emptied": {"height_A": 2.69, "neighbours_A": {"Si": [2.22, 2.3, 2.33, 2.36, 2.38, 2.38], "Ni": [2.62, 2.66, 2.73]}, "next_atom_beyond_those_A": 2.91, "Voronoi_volume_A3": 11.6}, "nearest_atom_to_that_site_now_A": 0.37, "P_to_that_A": 2.61, "host_atoms_well_off_their_sites": 1, "over_the_lowest_form_eV": {"r²SCAN": 0.19}}, {"form": "C", "P": {"height_A": 2.1, "neighbours_A": {"Ni": [2.16, 2.32, 2.63], "Si": [2.29, 2.32, 2.5]}, "next_atom_beyond_those_A": 2.81, "Voronoi_volume_A3": 13.4, "from_the_nearest_Ni_site_A": 1.93, "Bader_charge_e": -1.04}, "antisites": ["P on Si, 2.4 Å from the empty site", "Si on Ni, 3.8 Å from the empty site"], "element_of_the_empty_site": "Ni", "emptiest_Ni_site_before_it_was_emptied": {"height_A": 2.69, "neighbours_A": {"Si": [2.22, 2.3, 2.33, 2.36, 2.38, 2.38], "Ni": [2.62, 2.66, 2.73]}, "next_atom_beyond_those_A": 2.91, "Voronoi_volume_A3": 11.6}, "nearest_atom_to_that_site_now_A": 0.31, "P_to_that_A": 2.51, "host_atoms_well_off_their_sites": 1, "over_the_lowest_form_eV": {"r²SCAN": 0.3}}, {"form": "D", "P": {"height_A": 1.01, "neighbours_A": {"Ni": [2.26, 2.28, 2.34, 2.34], "Si": [2.42, 2.66]}, "next_atom_beyond_those_A": 2.85, "Voronoi_volume_A3": 14.4, "from_the_nearest_Ni_site_A": 2.14, "Bader_charge_e": -0.47}, "antisites": ["P on Si, 2.3 Å from the empty site", "Si on Ni, 4.1 Å from the empty site"], "element_of_the_empty_site": "Ni", "emptiest_Ni_site_before_it_was_emptied": {"height_A": 0.0, "neighbours_A": {"Si": [2.32, 2.32, 2.34, 2.34, 2.52, 2.52], "Ni": [2.6, 2.64, 2.64, 2.91, 2.91]}, "next_atom_beyond_those_A": 3.45, "Voronoi_volume_A3": 12.0}, "nearest_atom_to_that_site_now_A": 0.24, "P_to_that_A": 2.57, "host_atoms_well_off_their_sites": 1, "over_the_lowest_form_eV": {"r²SCAN": 0.42}}, {"form": "E", "P": {"height_A": 0.82, "neighbours_A": {"Ni": [2.25, 2.26, 2.35, 2.66], "Si": [2.36, 2.49, 2.69]}, "next_atom_beyond_those_A": 3.12, "Voronoi_volume_A3": 14.1, "from_the_nearest_Ni_site_A": 2.1, "Bader_charge_e": -0.65}, "antisites": ["P on Si, 2.3 Å from the empty site", "Si on Ni, 4.1 Å from the empty site"], "element_of_the_empty_site": "Ni", "emptiest_Ni_site_before_it_was_emptied": {"height_A": 0.0, "neighbours_A": {"Si": [2.32, 2.32, 2.34, 2.34, 2.52, 2.52], "Ni": [2.6, 2.64, 2.64, 2.91, 2.91]}, "next_atom_beyond_those_A": 3.45, "Voronoi_volume_A3": 12.0}, "nearest_atom_to_that_site_now_A": 0.12, "P_to_that_A": 2.46, "host_atoms_well_off_their_sites": 1, "over_the_lowest_form_eV": {"r²SCAN": 0.45}}, {"form": "F", "P": {"height_A": 2.81, "neighbours_A": {"Si": [2.26, 2.28, 2.4, 2.49, 2.61, 2.7], "Ni": [2.42, 2.51]}, "next_atom_beyond_those_A": 3.3, "Voronoi_volume_A3": 12.9, "from_the_nearest_Ni_site_A": 0.56, "Bader_charge_e": -1.32}, "emptiest_Ni_site_before_it_was_emptied": {"height_A": 2.69, "neighbours_A": {"Si": [2.22, 2.3, 2.33, 2.36, 2.38, 2.38], "Ni": [2.62, 2.66, 2.73]}, "next_atom_beyond_those_A": 2.91, "Voronoi_volume_A3": 11.6}, "nearest_atom_to_that_site_now_A": 2.02, "P_to_that_A": 3.31, "over_the_lowest_form_eV": {"r²SCAN": 0.62}}, {"form": "G", "P": {"height_A": 0.48, "neighbours_A": {"Si": [2.3, 2.41, 2.54, 2.55], "Ni": [2.36, 2.45, 2.55]}, "next_atom_beyond_those_A": 2.88, "Voronoi_volume_A3": 13.8, "from_the_nearest_Ni_site_A": 0.6, "Bader_charge_e": -0.95}, "emptiest_Ni_site_before_it_was_emptied": {"height_A": 0.0, "neighbours_A": {"Si": [2.32, 2.32, 2.34, 2.34, 2.52, 2.52], "Ni": [2.6, 2.64, 2.64, 2.91, 2.91]}, "next_atom_beyond_those_A": 3.45, "Voronoi_volume_A3": 12.0}, "nearest_atom_to_that_site_now_A": 1.85, "P_to_that_A": 3.85, "over_the_lowest_form_eV": {"r²SCAN": 0.84}}, {"form": "H", "P": {"height_A": 1.23, "neighbours_A": {"Ni": [2.18, 2.23, 2.33, 2.46], "Si": [2.26, 2.67]}, "next_atom_beyond_those_A": 3.04, "Voronoi_volume_A3": 14.7, "from_the_nearest_Ni_site_A": 1.98, "Bader_charge_e": -0.58}, "antisites": ["P on Si, 2.3 Å from the empty site"], "atoms_between_sites": ["Si", "Si"], "element_of_the_empty_site": "Ni", "emptiest_Ni_site_before_it_was_emptied": {"height_A": 0.0, "neighbours_A": {"Si": [2.32, 2.32, 2.34, 2.34, 2.52, 2.52], "Ni": [2.6, 2.64, 2.64, 2.91, 2.91]}, "next_atom_beyond_those_A": 3.45, "Voronoi_volume_A3": 12.0}, "nearest_atom_to_that_site_now_A": 2.04, "P_to_that_A": 2.69, "host_atoms_well_off_their_sites": 2, "over_the_lowest_form_eV": {"r²SCAN": 1.61}}], "main_hops": [{"hop": 1, "between_forms": ["G", "D"], "atoms_that_move_A": [["Si", 1.69], ["P", 1.63]], "P_at_the_top": {"height_A": 0.71, "neighbours_A": {"Ni": [2.26, 2.29, 2.37], "Si": [2.32]}, "next_atom_beyond_those_A": 2.69, "Voronoi_volume_A3": 14.3, "Bader_charge_e": -0.63}, "top_over_its_two_ends_eV": {"r²SCAN": [0.23, 0.64]}, "top_over_the_lowest_form_eV": {"r²SCAN": 1.06}}, {"hop": 2, "between_forms": ["C", "F"], "atoms_that_move_A": [["Si", 2.18], ["P", 1.45], ["Si", 0.87]], "P_at_the_top": {"height_A": 2.55, "neighbours_A": {"Ni": [2.17], "Si": [2.24, 2.29, 2.29]}, "next_atom_beyond_those_A": 2.56, "Voronoi_volume_A3": 13.3, "Bader_charge_e": -1.29}, "top_over_its_two_ends_eV": {"r²SCAN": [1.19, 0.87]}, "top_over_the_lowest_form_eV": {"r²SCAN": 1.5}}, {"hop": 3, "between_forms": ["one that isn't listed", "one that isn't listed"], "atoms_that_move_A": [["Ni", 2.58]], "Ni_at_the_top": {"height_A": 3.39, "neighbours_A": {"Si": [2.14, 2.22, 2.27, 2.29]}, "next_atom_beyond_those_A": 2.56, "Voronoi_volume_A3": 12.5, "Bader_charge_e": -0.66}, "top_over_the_lowest_form_eV": {"r²SCAN": 2.08}}, {"hop": 4, "between_forms": ["B", "C"], "atoms_that_move_A": [["Ni", 2.64]], "Ni_at_the_top": {"height_A": 3.42, "neighbours_A": {"P": [2.1], "Si": [2.17, 2.36, 2.47], "Ni": [2.58]}, "next_atom_beyond_those_A": 2.7, "Voronoi_volume_A3": 13.1}, "top_over_its_two_ends_eV": {"r²SCAN": [1.92, 1.81]}, "top_over_the_lowest_form_eV": {"r²SCAN": 2.11}}, {"hop": 5, "between_forms": ["one that isn't listed", "G"], "atoms_that_move_A": [["Ni", 2.57], ["P", 0.84]], "P_at_the_top": {"height_A": 0.09, "neighbours_A": {"Ni": [2.27], "Si": [2.29, 2.3, 2.36]}, "next_atom_beyond_those_A": 2.62, "Voronoi_volume_A3": 14.4, "Bader_charge_e": -1.24}, "top_over_the_lowest_form_eV": {"r²SCAN": 2.15}}, {"hop": 6, "between_forms": ["one that isn't listed", "G"], "atoms_that_move_A": [["Ni", 1.92], ["Si", 1.07], ["Si", 0.83]], "Ni_at_the_top": {"height_A": 0.29, "neighbours_A": {"Si": [2.18, 2.19, 2.25, 2.37], "Ni": [2.57, 2.67]}, "next_atom_beyond_those_A": 2.77, "Voronoi_volume_A3": 12.7, "Bader_charge_e": -0.55}, "top_over_the_lowest_form_eV": {"r²SCAN": 2.24}}, {"hop": 7, "between_forms": ["H", "E"], "atoms_that_move_A": [["Si", 2.23], ["Si", 1.19]], "Si_at_the_top": {"height_A": 0.87, "neighbours_A": {"Ni": [2.18, 2.26, 2.29, 2.65], "P": [2.22], "Si": [2.25, 2.36, 2.57, 2.68]}, "next_atom_beyond_those_A": 3.49, "Voronoi_volume_A3": 12.0, "Bader_charge_e": 0.63}, "top_over_its_two_ends_eV": {"r²SCAN": [0.66, 1.82]}, "top_over_the_lowest_form_eV": {"r²SCAN": 2.27}}], "lowest_route_along_[100]": {"hops_in_a_repeat": 26, "repeat_A": {"[100]": 5.11, "[01-1]": 6.5}, "highest_hop": 7, "migration_barrier_eV": {"r²SCAN": 2.27, "PBEsol": 2.36, "RPBE": 2.21}}, "lowest_route_along_[01-1]": {"highest_hop": 4, "migration_barrier_eV": {"r²SCAN": 2.11, "PBEsol": 1.96, "RPBE": 1.87}}}], "result": {"in the perfect crystal": {"migration_barrier_eV": {"r²SCAN": 2.38, "PBEsol": 2.33, "RPBE": 2.04}}, "along [100]": {"migration_barrier_eV": {"r²SCAN": 2.27, "PBEsol": 2.36, "RPBE": 2.21}}, "along [01-1]": {"migration_barrier_eV": {"r²SCAN": 2.11, "PBEsol": 1.96, "RPBE": 1.87}}, "segregation_energy_eV_negative_if_bound": {"r²SCAN": -0.61, "PBEsol": -0.51, "RPBE": -0.54}, "easiest_top_over_the_lowest_state_in_the_perfect_crystal_eV": {"r²SCAN": 1.5, "PBEsol": 1.46, "RPBE": 1.33}, "easiest_direction_less_the_perfect_crystal_eV": {"r²SCAN": -0.27, "PBEsol": -0.36, "RPBE": -0.17}, "agreement": "The methods agree on the sign. In r²SCAN, PBEsol and RPBE the migration barrier is lower along the boundary. They span 0.19 eV, or 53% of the largest.", "with_the_segregation_energy_counted": {"about": "That difference plus the segregation energy is the change in the activation energy of the flux that this defect carries, while it's dilute and in equilibrium with the perfect crystal. A strongly bound one soon fills its sites, and then gains less. Another defect may carry more.", "easiest_direction_less_the_perfect_crystal_eV": {"r²SCAN": -0.88, "PBEsol": -0.87, "RPBE": -0.71}, "agreement": "The methods agree on the sign. In r²SCAN, PBEsol and RPBE that flux has a lower activation energy along the boundary. They span 0.17 eV, or 19% of the largest."}, "log10_rates": {"about": "The common logarithm of (kT/h) exp(−E/kT), per second, with that migration barrier as E. The prefactor is assumed, and entropies and correlation are left out, so it may be off by a few powers of ten. It's for a defect that is already there.", "at_100_C": {"easiest direction": {"r²SCAN": -15.6, "PBEsol": -13.6, "RPBE": -12.4, "spread": 3.2}, "perfect crystal": {"r²SCAN": -19.3, "PBEsol": -18.6, "RPBE": -14.7, "spread": 4.6}}, "at_400_C": {"easiest direction": {"r²SCAN": -2.7, "PBEsol": -1.5, "RPBE": -0.9, "spread": 1.8}, "perfect crystal": {"r²SCAN": -4.7, "PBEsol": -4.3, "RPBE": -2.1, "spread": 2.6}}}}, "structures": {"of": "P in place of Ni, with one Ni vacancy, at the boundary, relaxed in r²SCAN", "cell_A": [[5.111, 6.4961, 0.0], [-5.111, 6.4961, 0.0], [0.0, 0.0, 28.746]], "boundary_at_z_A": 14.37, "symbols": "Si Si Si Si Si Si Si Si Si Si Si Si Si Si Si Si Ni Ni Ni Ni Ni Ni Ni Ni Si Si Si Si Si Si Si Si Si Si Si Si Si Si Si Si Si Si Si Si Si Si Si Si Si Si Si Si Si Si Si Si Si Si Si Si Si Si Si Si Si Si Si Si Si Si Si Si Si Si Si Si Si Si Si Si Si Si Si Si Si Si Si Si Ni Ni Ni Ni Ni Ni Ni Ni Ni Ni Ni Ni Ni Ni Ni Ni Ni Ni Ni Ni Ni Ni Ni Ni Ni Ni Ni Ni Ni Ni Ni Ni Ni Ni Ni Ni Ni Ni Ni Ni Ni Ni Ni Ni Ni Ni Ni Ni Ni Ni Ni Ni Ni Ni Ni Ni Ni Ni Ni Ni Ni Ni Ni Ni Ni Ni Ni Ni Ni Ni P", "lowest_form_A": [[4.71, 0.76, 0.95], [0.4, 4.01, 0.95], [2.26, 5.54, 1.96], [2.85, 2.29, 1.96], [4.82, 2.29, 26.79], [0.29, 5.54, 26.79], [2.96, 0.76, 27.8], [2.15, 4.01, 27.8], [4.71, 7.26, 0.95], [0.4, 10.51, 0.95], [2.26, 12.04, 1.96], [2.85, 8.79, 1.96], [4.82, 8.79, 26.79], [0.29, 12.04, 26.79], [2.96, 7.26, 27.8], [2.15, 10.51, 27.8], [1.28, 5.98, 0.0], [3.83, 2.73, 0.0], [3.83, 5.33, 0.0], [1.28, 2.09, 0.0], [1.28, 12.48, 0.0], [3.83, 9.23, 0.0], [3.83, 11.83, 0.0], [1.28, 8.58, 0.0], [0.35, 5.59, 3.84], [4.77, 2.35, 3.84], [2.92, 4.0, 4.77], [2.21, 0.75, 4.79], [4.77, 4.07, 6.66], [0.35, 0.83, 6.64], [2.9, 5.67, 7.65], [2.2, 2.37, 7.66], [4.73, 5.7, 9.34], [0.37, 2.4, 9.62], [2.27, 3.88, 10.44], [2.54, 0.64, 10.62], [0.39, 4.26, 12.4], [5.33, 0.9, 12.44], [2.17, 5.78, 13.58], [2.98, 2.52, 13.43], [0.36, 5.74, 15.38], [4.74, 2.48, 15.36], [2.83, 0.92, 16.26], [2.2, 4.2, 16.41], [4.72, 0.88, 18.23], [0.33, 4.14, 18.25], [2.18, 2.5, 19.17], [2.91, 5.75, 19.19], [0.36, 2.43, 21.09], [4.74, 5.68, 21.09], [2.19, 0.8, 22.06], [2.92, 4.05, 22.05], [0.36, 0.74, 23.96], [4.74, 3.99, 23.96], [2.9, 2.34, 24.91], [2.21, 5.59, 24.91], [0.36, 12.09, 3.85], [4.76, 8.84, 3.83], [2.92, 10.5, 4.79], [2.18, 7.24, 4.78], [4.75, 10.54, 6.7], [0.33, 7.31, 6.74], [3.0, 12.19, 7.7], [2.19, 8.93, 7.66], [4.82, 12.19, 9.68], [0.42, 9.02, 9.61], [2.34, 10.94, 10.51], [2.54, 7.83, 10.46], [-0.37, 10.6, 12.56], [4.78, 7.58, 12.51], [2.18, 12.29, 13.41], [2.94, 9.01, 13.45], [0.38, 12.27, 15.32], [4.7, 9.02, 15.37], [2.87, 7.46, 16.44], [2.23, 10.66, 16.25], [4.77, 7.39, 18.23], [0.35, 10.63, 18.22], [2.17, 8.99, 19.2], [2.9, 12.23, 19.18], [0.35, 8.93, 21.09], [4.73, 12.18, 21.09], [2.18, 7.3, 22.06], [2.91, 10.55, 22.06], [0.36, 7.24, 23.96], [4.74, 10.48, 23.96], [2.9, 8.84, 24.91], [2.2, 12.09, 24.91], [1.22, 0.96, 2.69], [3.9, 4.21, 2.68], [3.8, 0.42, 3.06], [1.32, 3.66, 3.06], [3.87, 5.94, 5.57], [1.25, 2.71, 5.57], [3.8, 2.12, 5.93], [1.31, 5.36, 5.93], [1.24, 4.31, 8.42], [3.87, 1.11, 8.65], [1.32, 0.49, 8.68], [3.8, 3.71, 8.7], [1.62, 5.89, 11.29], [3.87, 2.43, 11.23], [1.35, 2.28, 11.77], [3.9, 0.55, 14.26], [1.27, 3.78, 14.4], [1.26, 1.18, 14.32], [3.77, 4.42, 14.62], [3.89, 5.5, 17.09], [1.22, 2.26, 17.08], [1.29, 6.08, 17.48], [3.79, 2.82, 17.43], [1.23, 0.55, 19.98], [3.86, 3.8, 19.97], [1.31, 4.38, 20.32], [3.78, 1.13, 20.31], [3.86, 2.1, 22.83], [1.23, 5.35, 22.82], [3.79, 5.94, 23.17], [1.31, 2.69, 23.17], [3.87, 0.41, 25.68], [1.24, 3.66, 25.68], [1.34, 0.96, 26.06], [3.77, 4.21, 26.06], [1.22, 7.46, 2.68], [3.89, 10.71, 2.68], [3.8, 6.91, 3.07], [1.32, 10.16, 3.07], [3.89, 12.44, 5.59], [1.24, 9.19, 5.58], [3.78, 8.61, 5.91], [1.35, 11.87, 5.94], [1.28, 10.88, 8.46], [3.87, 7.64, 8.45], [1.32, 7.0, 8.76], [3.83, 10.26, 8.79], [3.88, 9.41, 11.33], [3.83, 12.14, 11.82], [1.3, 9.32, 11.77], [3.79, 7.08, 14.46], [1.24, 10.36, 14.2], [1.3, 7.7, 14.56], [3.85, 10.94, 14.37], [3.85, 12.0, 17.08], [1.2, 8.75, 17.12], [1.31, 12.55, 17.43], [3.77, 9.34, 17.48], [1.23, 7.04, 19.98], [3.86, 10.29, 19.98], [1.3, 10.88, 20.31], [3.79, 7.63, 20.32], [3.87, 8.6, 22.83], [1.23, 11.85, 22.83], [3.79, 12.43, 23.17], [1.31, 9.18, 23.17], [3.87, 6.91, 25.68], [1.24, 10.16, 25.68], [1.34, 7.46, 26.06], [3.77, 10.71, 26.06], [3.9, 5.84, 11.41]], "top_of_the_easiest_route_A": [[4.71, 0.76, 0.95], [0.4, 4.01, 0.95], [2.26, 5.54, 1.96], [2.85, 2.29, 1.96], [4.82, 2.29, 26.79], [0.29, 5.54, 26.79], [2.96, 0.76, 27.8], [2.15, 4.01, 27.8], [4.71, 7.26, 0.95], [0.4, 10.51, 0.95], [2.26, 12.04, 1.96], [2.85, 8.79, 1.96], [4.82, 8.79, 26.79], [0.29, 12.04, 26.79], [2.96, 7.26, 27.8], [2.15, 10.51, 27.8], [1.28, 5.98, 0.0], [3.83, 2.73, 0.0], [3.83, 5.33, 0.0], [1.28, 2.09, 0.0], [1.28, 12.48, 0.0], [3.83, 9.23, 0.0], [3.83, 11.83, 0.0], [1.28, 8.58, 0.0], [0.34, 5.6, 3.83], [4.77, 2.35, 3.85], [2.94, 4.03, 4.77], [2.22, 0.79, 4.78], [4.79, 4.11, 6.69], [0.36, 0.89, 6.61], [2.79, 5.78, 7.61], [2.19, 2.5, 7.62], [4.78, 5.81, 8.97], [0.4, 2.46, 9.64], [2.25, 4.06, 10.56], [2.62, 0.84, 10.58], [0.08, 4.12, 12.43], [5.15, 1.05, 12.6], [2.15, 5.71, 13.48], [2.94, 2.44, 13.47], [0.36, 5.62, 15.36], [4.7, 2.37, 15.42], [2.8, 0.81, 16.31], [2.18, 4.08, 16.39], [4.74, 0.78, 18.24], [0.34, 4.05, 18.26], [2.17, 2.43, 19.22], [2.9, 5.66, 19.2], [0.35, 2.37, 21.11], [4.74, 5.61, 21.1], [2.19, 0.76, 22.07], [2.91, 4.01, 22.07], [0.36, 0.71, 23.97], [4.74, 3.96, 23.97], [2.9, 2.33, 24.92], [2.21, 5.58, 24.92], [0.36, 12.1, 3.85], [4.76, 8.86, 3.83], [2.92, 10.53, 4.8], [2.17, 7.28, 4.78], [4.77, 10.57, 6.71], [0.36, 7.34, 6.78], [3.02, 12.2, 7.7], [2.17, 8.98, 7.69], [4.7, 12.27, 9.68], [0.32, 9.1, 9.52], [2.46, 10.85, 10.63], [3.36, 6.66, 10.68], [1.7, 8.27, 11.14], [5.09, 6.97, 12.38], [2.15, 12.1, 13.38], [2.93, 8.89, 13.48], [0.38, 12.19, 15.4], [4.74, 8.87, 15.35], [2.9, 7.35, 16.39], [2.22, 10.59, 16.37], [4.74, 7.28, 18.26], [0.34, 10.52, 18.25], [2.19, 8.91, 19.2], [2.91, 12.17, 19.21], [0.35, 8.86, 21.1], [4.74, 12.12, 21.1], [2.18, 7.26, 22.07], [2.91, 10.51, 22.07], [0.36, 7.2, 23.97], [4.74, 10.45, 23.97], [2.9, 8.83, 24.92], [2.21, 12.08, 24.92], [1.22, 0.97, 2.69], [3.9, 4.22, 2.68], [3.8, 0.42, 3.06], [1.32, 3.67, 3.06], [3.86, 5.98, 5.55], [1.25, 2.75, 5.54], [3.82, 2.16, 5.94], [1.31, 5.39, 5.9], [1.23, 4.38, 8.52], [3.87, 1.18, 8.52], [1.41, 0.61, 8.62], [3.76, 3.8, 8.72], [1.29, 5.93, 11.33], [3.84, 2.66, 11.33], [1.29, 2.31, 11.82], [3.82, 0.45, 14.32], [1.24, 3.7, 14.34], [1.26, 1.03, 14.3], [3.76, 4.35, 14.63], [3.86, 5.39, 17.12], [1.21, 2.16, 17.15], [1.3, 5.98, 17.46], [3.76, 2.71, 17.49], [1.23, 0.48, 20.0], [3.86, 3.72, 20.0], [1.3, 4.32, 20.34], [3.78, 1.07, 20.32], [3.87, 2.06, 22.84], [1.23, 5.31, 22.84], [3.79, 5.9, 23.17], [1.31, 2.65, 23.18], [3.87, 0.41, 25.68], [1.24, 3.65, 25.68], [1.33, 0.96, 26.06], [3.77, 4.21, 26.07], [1.21, 7.47, 2.67], [3.89, 10.72, 2.68], [3.8, 6.92, 3.07], [1.32, 10.17, 3.07], [3.9, 12.47, 5.6], [1.25, 9.21, 5.6], [3.77, 8.65, 5.92], [1.35, 11.91, 5.94], [1.33, 10.94, 8.55], [3.87, 7.73, 8.46], [1.32, 7.08, 8.89], [3.82, 10.29, 8.8], [-0.15, 11.45, 10.96], [3.82, 8.96, 11.3], [3.81, 12.28, 11.83], [3.83, 6.96, 14.35], [1.26, 10.21, 14.37], [1.29, 7.59, 14.62], [3.82, 10.82, 14.47], [3.86, 11.9, 17.12], [1.22, 8.64, 17.12], [1.3, 12.46, 17.51], [3.79, 9.23, 17.47], [1.23, 6.97, 19.99], [3.86, 10.22, 19.99], [1.31, 10.81, 20.32], [3.78, 7.56, 20.33], [3.86, 8.56, 22.84], [1.23, 11.81, 22.84], [3.79, 12.4, 23.18], [1.31, 9.15, 23.17], [3.87, 6.9, 25.68], [1.24, 10.15, 25.68], [1.34, 7.45, 26.07], [3.77, 10.7, 26.06], [4.91, 3.94, 12.8]]}, "notes_on_the_results": {"doubts": ["For P in place of Ni, with one Ni vacancy, at the boundary: its route along [100] passes a form with an atom on another element's site, and such routes weren't sought systematically.", "For P in place of Ni, with one Ni vacancy, at the boundary: its route along [01-1] passes a form with an atom on another element's site, and such routes weren't sought systematically.", "For P in place of Ni, with one Ni vacancy, in the perfect crystal: its lowest form has an atom on another element's site, and might come apart. Such forms weren't sought systematically, so other cells may have one that was missed. In r²SCAN, at the relaxations' settings, it lies 0.52 eV under the lowest relaxed form with none, from which its barriers would be that much lower. Its routes don't pass that form, so its barriers assume equilibrium between the forms, and leaving it may take more."]}, "run_times": ["search for forms and paths on the learned potential PET-MAD (159 atoms): 5,627 s on 16 vCPUs (AMD EPYC).", "r²SCAN relaxations of forms, paths and saddles in the DFT code, 21 runs (159 atoms): 14 to 174 s each on one H100.", "force constants on the learned potential PET-MAD, from which DFT's optimiser starts, 16 runs (159 atoms): 37 to 220 s each on 8 vCPUs (AMD EPYC, Intel Xeon).", "search for forms and paths on the learned potential PET-MAD, 18 runs (95 to 159 atoms): 3 to 2,387 s each on 8 vCPUs (AMD EPYC, Intel Xeon).", "r²SCAN single point, with a search for lower electronic states, in the DFT code, 15 runs (159 atoms): 43 to 53 s each on one H100.", "PBEsol stresses of the perfect crystal, for its lattice, in the DFT code (8 atoms): 54 s on 16 vCPUs (AMD EPYC).", "PBEsol single point, with a search for lower electronic states, in the DFT code, 5 runs (159 atoms): 21 to 28 s each on one H100.", "RPBE stresses of the perfect crystal, for its lattice, in the DFT code (8 atoms): 49 s on 16 vCPUs (AMD EPYC).", "RPBE single point, with a search for lower electronic states, in the DFT code, 6 runs (159 to 160 atoms): 20 to 30 s each on one H100.", "r²SCAN single point, with a search for lower electronic states, in the DFT code (160 atoms): 42 s on one H200.", "PBEsol single point, with a search for lower electronic states, in the DFT code (160 atoms): 29 s on one H200.", "r²SCAN relaxations of forms, paths and saddles in the DFT code, 6 runs (95 atoms): 174 to 1,614 s each on 8 vCPUs (AMD EPYC 9755).", "r²SCAN single point, with a search for lower electronic states, in the DFT code, 6 runs (95 to 96 atoms): 413 to 569 s each on 8 vCPUs (AMD EPYC, AMD EPYC 9755).", "PBEsol single point, with a search for lower electronic states, in the DFT code, 3 runs (95 to 96 atoms): 172 to 252 s each on 8 vCPUs (AMD EPYC, AMD EPYC 9755).", "RPBE single point, with a search for lower electronic states, in the DFT code, 3 runs (95 to 96 atoms): 156 to 213 s each on 8 vCPUs (AMD EPYC, AMD EPYC 9755)."]}